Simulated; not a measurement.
{"formula": "CaRuF5", "space_group": "P2_1/c", "property": "magnetic ground state among collinear orders", "method": {"name": "r²SCAN", "program": "dft", "known_error": "On insulators without a U in our tests, it told rightly whether a magnet has a net moment or is an antiferromagnet in 124 of 135, missed measured ordered moments by 0.4 μB on average, and gave an order to 9 of 22 that really have none. Its competing phases and elements may have used any of our builds. Put on one zero, their energies agreed within 0.13 meV per atom in nine of ten, but about one magnetic run in fifty ended in another state."}, "notes": ["The moments are spins alone, and a site's is that within a sphere whose radius is about 0.4 of its atom's shortest bond. That holds only a third to three quarters of a 4d or 5d ion's spin.", "A label such as F2 counts that element's sites, in the structure's order."], "caution": "Some of these results are doubtful; see the notes after them.", "structure": {"cell": {"a": 5.458, "b": 10.388, "c": 7.608, "beta": 109.69}, "sites": [["Ca", "4e", 0.0371, 0.0204, 0.2573], ["Ru", "4e", 0.388, 0.2467, 0.6017], ["F", "4e", 0.0913, 0.1211, 0.5558], ["F", "4e", 0.1398, 0.1091, -0.0015], ["F", "4e", 0.3169, 0.6389, 0.3593], ["F", "4e", 0.3744, 0.1781, 0.3475], ["F", "4e", 0.3818, 0.6027, 0.7937]], "relaxed_in": "r²SCAN", "starting_structure": "a guess, made by putting other elements into another crystal's structure, and relaxing or resizing it with learned potentials"}, "values": {"magnetic_order": "antiferromagnetic", "kind_of_order_is_decided_in_this_method": false, "net_moment_μB_per_formula_unit": 0.0, "site_moments_μB": {"Ru": [0.63, -0.63], "F2": [0.03, -0.03], "F3": [0.04, -0.04], "F5": [0.04, -0.04]}, "list_of_orders": [{"order": "the ground state's order (spins opposed in all of the Ru–Ru pairs at 3.80 Å, none at 5.46 Å, all at 5.50 Å, all at 5.61 Å and none at 5.63 Å)", "energy_meV_per_magnetic_atom": -1.8}, {"order": "spins opposed in all of the Ru–Ru pairs at 3.80 Å, all at 5.46 Å, none at 5.50 Å, all at 5.61 Å and none at 5.63 Å", "energy_meV_per_magnetic_atom": -1.8}, {"order": "spins opposed in all of the Ru–Ru pairs at 3.80 Å, none at 5.46 Å, all at 5.50 Å, none at 5.61 Å and all at 5.63 Å", "energy_meV_per_magnetic_atom": -1.6}, {"order": "spins opposed in all of the Ru–Ru pairs at 3.80 Å, all at 5.46 Å, none at 5.50 Å, none at 5.61 Å and all at 5.63 Å", "energy_meV_per_magnetic_atom": -1.6}, {"order": "parallel spins", "energy_meV_per_magnetic_atom": 0}]}, "ground_state": {"method": "r²SCAN", "program": "dft", "energy_above_hull_meV_per_atom": 38}, "notes_on_the_results": {"notes": ["By their coarse meshes of k-points, the list's energies can be several meV off.", "The magnetic order is undecided, since the lowest states are too close to rank with confidence. One of them has a net moment of 0.5 μB per formula unit, and the values are for another. Spins are opposed in all of the Ru–Ru pairs at 3.80 Å and in none at 5.46 Å. The spins form alternating (1 0 −1) layers, 2.5 Å apart.", "This is the lowest state found from 14 collinear starts. The list's distances and energies, per Ru, are from rougher runs with fewer k-points, on the structure relaxed from parallel spins. With the full k-points, and relaxed only where that promised a gain, this state lies 1.8 meV per Ru below parallel spins. Relaxing this order promised next to no gain, so its structure is the one to which the parallel start relaxed. The gap depends on the order: in r²SCAN and on the same k-points, another state, with a net moment of 0.5 μB per formula unit, has a gap that is 0.13 eV narrower. The list leaves out further states, from −1.0 up.", "Without a U, the gap in r²SCAN of a compound with moments on an open d shell can be several times too narrow.", "The ground state leaves out spin–orbit coupling, which is strong on Ru, and can change or remove the moments, and with them the order and any gap."]}}